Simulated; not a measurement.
{"reaction": "TiCl4 + H2O2 → Ti(OOH)Cl3 + HCl", "what": "Protolysis in the gas: the OOH of H2O2 takes the place of Cl on Ti, and that leaves with its H.", "about": "One reaction of two uncharged molecules in the gas. The first is a precursor for atomic layer or chemical vapour deposition, a fragment of one or the product of its earlier exchanges, and the other a co-reactant, etchant, by-product or radical that it may meet. Such reactions run where doses overlap, and are only analogues of those on a surface. The reaction was listed by rule, so the same pair may react faster in another way, and its molecules may never have been made. Each is taken as a monomer, though some, such as BH3 and many of Al's, dimerise. Formulas show which atoms are joined, and no multiple bonds.", "method": {"program": "PySCF 2.15.1, in Gaussian basis sets with density fitting. Elements beyond Kr have scalar-relativistic core potentials, and lighter ones no relativity.", "search": "The learned potential OrbMol-v2 searched each molecule's shapes, conformers and spins. It sought the path from random guesses with the bonds half made, and by drawing the free molecules together, and followed each saddle down on both sides. Isomers of one complex are taken to interconvert freely.", "structures": "The lowest few forms of each molecule and the lowest path's saddles were relaxed in ωB97X-D3(BJ), in def2-TZVP with def2-SVP on C and H. So were that path's intermediates, and the reactants' complex and the deepest one where the potential binds them by over 34 kJ/mol, in one whole spin. That functional also gave the harmonic vibrations (by finite differences), the dipoles, the Mayer bond orders and the Hirshfeld charges, whose free atoms are spherical, spin-restricted Hartree–Fock ones.", "energies": "Single points on those structures in def2-TZVPD, with no counterpoise correction. ωB97M-V is the main method, and each molecule has the spin that is lowest in it. Open shells are unrestricted, and so is a singlet saddle, pair's complex or molecule with a partly filled d shell, where ωB97X-D3(BJ) finds that lower. Those states were tested for stability only in that functional, from which the others start. The d⁰ molecules of Cr, Ru and Os were tested too, unless a doubt says otherwise, but are taken as open shells only where all four functionals prefer that by 8 kJ/mol or more, since exact exchange favours it. Other singlet molecules are restricted and untested. r²SCAN has no exact exchange, and usually puts barriers too low. Spin–orbit coupling is left out, but for the levels of free O, OH and halogen atoms, which are from separate first-order PBE0 runs in our DFT code.", "CCSD(T)": "On restricted Hartree–Fock orbitals with a frozen core, in def2-TZVPP, plus MP2's change on going to def2-QZVPP. It isn't extrapolated to a complete basis. Transition metals' outer s and p shells, and the d shells of Ga to Br and In to I, are correlated in these valence bases with no counterpoise correction, which overbinds their saddles and complexes (by up to 26 kJ/mol, or 39%, in a few tests in MP2).", "thermal_terms": "Ideal gases at 1 bar, of rigid rotors with unscaled harmonic vibrations, each in one conformer. The entropy of modes under about 100 cm⁻¹ is damped by Grimme's formula. All the methods share these terms.", "rates": "Transition-state theory from the free reactants over each saddle, with Eckart's tunnelling. That is in series with their meeting, as hard spheres 5 Å across, and with the products' parting, by detailed balance with such a meeting (or for a single product, with its falling apart at kT/h). They're forward rates, in the limit of high pressure, with any complex in a steady state. An error of 10 kJ/mol changes one eightfold at 300 °C. The shared entropies' error can be tenfold too, and isn't in the spread."}, "known_errors": ["Against measurements on small molecules, ωB97M-V missed three of our five marks. Its reaction enthalpies are off by 7 kJ/mol on average (8%) in 27 cases with no transition metal, which passed, and by 20 (24%) in 14 with one, which missed. Its 16 rates of abstraction are off threefold on average, which passed. Its 12 other rates are off twentyfold, and their changes between like cases by 106%, which missed. The worst are its only two of transition metals: Ti(NMe2)4 with NH3 is ten million times too slow, for no known reason, and Fe(CO)4 with H2, which changes spin, 20,000 times too fast. Its 20 activation energies are off by 7 kJ/mol (42%), which missed. In that order CCSD(T), which lacks that Ti case, is off by 6%, 16%, elevenfold, eightfold and 21%. Four more cases have no calculated rate. Nearly all the rates are of silanes and germanes, and none is of Mo, W, Ru, Rh or Ir, nor of an exchange between centres, a silylation, an addition to an oxo or a transfer of O.", "In 47 random cases with a rate, most of them small, a separate search from other random starts gave one over ten times higher in 1 (2%), by 300,000 times, and over ten times lower in 2.", "DFT refines only the potential's lowest saddle for a stage, unless that fails. "], "molecules": {"TiCl4": {"spin": "singlet", "reacting_bonds": ["Ti–Cl 2.16 Å, order 1.20"], "dipole_D": 0.0, "symmetry_number": 12}, "H2O2": {"spin": "singlet", "reacting_bonds": ["H–O 0.97 Å, order 0.98"], "dipole_D": 1.85, "symmetry_number": 2}, "Ti(OOH)Cl3": {"spin": "singlet", "reacting_bonds": ["Ti–O 1.83 Å, order 0.96; summed over that group's 2 donor atoms, 1.34"], "dipole_D": 2.51, "symmetry_number": 1}, "HCl": {"spin": "singlet", "reacting_bonds": ["H–Cl 1.28 Å, order 0.99"], "dipole_D": 1.26, "symmetry_number": 1}}, "reaction_enthalpy_at_298_K_kJ_mol": {"ωB97M-V": -11.7, "PW6B95-D3(BJ)": -6.2, "PBE0-D3(BJ)": -4.4, "r²SCAN-D4": -16.3, "CCSD(T)": -12.3, "range": "11.9 kJ/mol, 117% of their mean size", "signs": "agree"}, "of_which_zero_point_kJ_mol": -8.3, "reaction_entropy_at_298_K_J_mol_K": -3.3, "ωB97M-V_reaction_free_energy_at_1_bar_kJ_mol": {"100 °C": -10.4, "200 °C": -10.2, "300 °C": -10.2, "400 °C": -10.3}, "paths": [{"whole_spin": "singlet", "tries": 256, "path": "The lowest found. A lower one may exist.", "stages": [{"saddle_between": "the reactants' complex and the products' complex, by descents in DFT", "imaginary_mode_cm-1": "742i", "enthalpy_over_the_free_reactants_at_298_K_kJ_mol": {"ωB97M-V": 25.7, "PW6B95-D3(BJ)": 25.6, "PBE0-D3(BJ)": 21.9, "r²SCAN-D4": 5.2, "CCSD(T)": 25.5, "range": "20.5 kJ/mol, 99% of their mean size", "signs": "agree"}, "of_which_zero_point_kJ_mol": -6.8, "entropy_at_298_K_J_mol_K": -161.5, "parting": ["Ti–Cl 2.60 Å, order 0.55", "H–O 1.31 Å, order 0.33"], "forming": ["Ti–O 2.03 Å, order 0.56; summed over that group's 2 donor atoms, 0.93", "H–Cl 1.47 Å, order 0.60"], "charge_on_the_first_reactants_atoms_e": -0.13, "structure_Å": "Ti 0.00 0.00 0.00; Cl -0.23 -0.35 2.16; Cl 2.10 -0.49 -0.29; Cl -1.27 -1.56 -0.79; Cl 0.02 1.18 -2.32; O -1.17 1.65 0.00; H -0.85 1.71 -1.27; O 0.11 2.10 0.48; H -0.05 2.21 1.44"}], "lowest_complexes_found": [{"what": "the reactants' complex", "enthalpy_over_the_free_reactants_at_298_K_kJ_mol": {"ωB97M-V": -33.5, "PW6B95-D3(BJ)": -31.8, "PBE0-D3(BJ)": -31.7, "r²SCAN-D4": -36.5, "range": "4.8 kJ/mol, 14% of their mean size", "signs": "agree"}, "entropy_at_298_K_J_mol_K": -143.8, "parting": ["Ti–Cl 2.22 Å, order 1.04", "H–O 0.98 Å, order 0.94"], "forming": ["Ti–O 2.32 Å, order 0.29; summed over that group's 2 donor atoms, 0.32", "H–Cl 2.30 Å, order 0.07"], "charge_on_the_first_reactants_atoms_e": -0.13}]}], "rates": {"°C": [100, 200, 300, 400], "log10_rate_constant_cm3_per_molecule_and_s": {"ωB97M-V": [-18.3, -17.4, -16.8, -16.3], "PW6B95-D3(BJ)": [-18.3, -17.4, -16.8, -16.3], "PBE0-D3(BJ)": [-17.8, -17.0, -16.4, -16.0], "r²SCAN-D4": [-15.4, -15.1, -14.9, -14.7], "CCSD(T)": [-18.3, -17.4, -16.8, -16.3], "range": [2.9, 2.3, 1.9, 1.6]}, "ωB97M-V_log10_chance_per_collision": [-8.9, -8.1, -7.5, -7.1], "ωB97M-V_limited_at_300_°C_by": "a saddle", "ωB97M-V_tunnelling_factor_at_the_highest_saddle": [1.5, 1.3, 1.2, 1.1]}, "run_times": ["search over shapes, conformers and spins, with the learned potential OrbMol-v2, 4 runs (2 to 7 atoms): 10 to 26 s each on 4 vCPUs (AMD EPYC, Intel Xeon).", "ωB97X-D3(BJ) relaxations and vibrations, and single points in four functionals, in PySCF, 2 runs (5 to 7 atoms): 186 to 263 s each on 8 vCPUs (AMD EPYC).", "ωB97X-D3(BJ) relaxations and vibrations, and single points in four functionals, in PySCF, 2 runs (2 to 4 atoms): 8 to 23 s each on 4 vCPUs (AMD EPYC).", "search for a reaction's path, with the learned potential OrbMol-v2, 2 runs (9 atoms): 201 to 341 s each on 16 vCPUs (AMD EPYC).", "ωB97X-D3(BJ) saddle search and vibrations, and single points in four functionals, in PySCF (9 atoms): 1,181 s on 8 vCPUs (AMD EPYC).", "ωB97X-D3(BJ) relaxation of a complex, its vibrations, and single points in four functionals, in PySCF (9 atoms): 496 s on 8 vCPUs (AMD EPYC).", "CCSD(T) in a triple-zeta basis, and MP2 in that and a quadruple-zeta one, in PySCF (9 atoms): 1,229 s on 16 vCPUs (AMD EPYC).", "CCSD(T) in a triple-zeta basis, and MP2 in that and a quadruple-zeta one, in PySCF, 2 runs (5 to 7 atoms): 423 to 1,080 s each on 8 vCPUs (AMD EPYC).", "CCSD(T) in a triple-zeta basis, and MP2 in that and a quadruple-zeta one, in PySCF, 2 runs (2 to 4 atoms): 4 to 10 s each on 4 vCPUs (AMD EPYC)."]}